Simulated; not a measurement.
{"formula": "SrAg3Si", "space_group": "P4/nmm", "property": "orbital make-up of the electronic states", "method": {"name": "r²SCAN, with Löwdin's projections of the states", "program": "our DFT code", "known_error": "In our tests on 61 crystals, our DFT code and VASP agreed within 0.05 eV on a centre and 1 point on a share nine times in ten, but another choice of orbitals often changes a share by 10 to 60% of itself, and typically moves a centre by 0.1 eV, or by 0.3 for an early metal's d and 0.7 for a metal's p."}, "notes": ["Our DFT code projects the states on free atoms' orbitals, made orthogonal by Löwdin's method, and our own script averages over energy, so counts and shares are approximate.", "A shell's centre is the mean energy of the middle 80% of its filled states, over all its element's atoms, and its marks are the means around their 10% and 90% points. Its count includes its share of the bonds, so a formally empty shell has one too.", "Energies are from the Fermi level, and states are counted down to −12 eV, or −17 for Si 3p. A shell may have gaps between its marks, so its centre is a mean and needn't be a level. Weight in a distant band can pull a mark far out, and the centre too.", "Densities of states are of both spins, and are converged to about 5%, except beside narrow peaks and in dips. Those at the Fermi level are averaged over about 0.1 eV, so beside a steep edge they take in its tail.", "The empty d shell of Sr is projected on for the shares, and not for the counts.", "The d shell of Sr is wide enough to take in part of the neighbours' states, so its weight at the Fermi level can be too high."], "caution": "Some of these results are doubtful; see the notes after them.", "values": {"filled_shells": {"Ag 4d": {"electrons_per_atom": 9.8, "centre_eV": -5.37, "lower_mark_eV": -6.3, "upper_mark_eV": -4.3}, "Si 3p": {"electrons_per_atom": 3.6, "centre_eV": -2.99, "lower_mark_eV": -6.2, "upper_mark_eV": -1.1}}, "states_at_the_fermi_level_per_eV_per_atom": 0.48, "mean_states_per_eV_per_atom_in_ranges_from_the_fermi_level": {"−1.5 to 0 eV": 0.26, "−0.3 to 0 eV": 0.35, "0 to 0.3 eV": 0.5, "0 to 1.5 eV": 0.43}, "shares_at_the_fermi_level_percent": {"Sr 4d": 33, "Si 3p": 12, "Ag 4d": 5, "the rest": 50}, "states_at_the_fermi_level_per_eV_per_atom_of_its_element": {"Sr 4d": 0.8, "Ag 4d": 0.04, "Si 3p": 0.29}}, "structure": {"origin_choice": 2, "cell": {"a": 6.236, "c": 5.583}, "sites": [["Sr", "2a", 0.75, 0.25, 0], ["Ag", "2c", 0.25, 0.25, 0.1846], ["Ag", "4e", 0, 0, 0.5], ["Si", "2c", 0.25, 0.25, 0.7346]], "relaxed_in": "r²SCAN", "starting_structure": "a guess, made by putting other elements into a structure that a learned potential had relaxed, and scaling its cell"}, "ground_state": {"method": "r²SCAN", "program": "our DFT code", "energy_above_hull_meV_per_atom": 53, "magnetic_order": "none"}, "notes_on_the_results": {"notes": ["Within 1.5 eV of the Fermi level the density of states, per eV and atom and averaged over about 0.1 eV, is highest (0.58) at the lower end of that range. Within 1.5 eV of the Fermi level it is lowest (0.081) at −0.85 eV.", "The rest of the states lies in shells that aren't named, such as most elements' outer s, or in no orbital, as between the atoms. At the Fermi level it is so large that the named shells are a poor description. Most metals' empty p shells aren't projected on, so their neighbours' counts and shares take in part of that weight."]}, "run_times": {"this_property": ["Our DFT code, r²SCAN single point with density of states, 2 runs (10 atoms, 252 k-points, 1,452-point k-mesh for the density of states): 19 to 22 s each on 16 vCPUs (AMD EPYC).", "Of these, the runs added for the analysis of the shells (methods run: r²SCAN) used 5.9 vCPU-minutes.", "Of these, the runs added for the analysis of the Fermi level (methods run: r²SCAN) used 5.1 vCPU-minutes.", "A calculation may also rest on runs that weren't added for it."]}}